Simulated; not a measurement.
{"series": "added HX (4.6 per nm², or 9 for each (1×1) cell of the unreconstructed face), on bare bixbyite Y₂O₃(111)", "what_changes": "the halogen X", "about": "These values are gathered from the members' own records, and the series may have further members that aren't given here. A pair of members is compared in the methods that have both. The methods disagree on it if two put it in opposite orders, each by more than any stated margin, and it's otherwise too close to tell if one is within that margin. Signs are counted likewise. A percentage is null where the mean size is within the margin. Agreement between methods doesn't show that they're right.", "quantities": [{"quantity": "the mean energy of HX(g) → HX(surface, split or whole), in eV", "methods_and_checks": ["r²SCAN+rVV10, on the lowest structures that a search on learned potentials and DFT's relaxations found. A mean or a change counts from the starting surface. RPBE, rev-vdW-DF2 and HSE06 are single points on the r²SCAN+rVV10 structures and lattice, and of those only rev-vdW-DF2 has dispersion. The cell keeps the untreated lattice, so a modified layer can be strained. Energies have no zero-point, thermal or spin–orbit terms, and none is a barrier. These values haven't been checked against measurements."], "members": [{"member": "F", "note": "Back bonds broken in the cell: 1. Added atoms that lie beneath a neighbour, other than H on N, O or a halogen: 1. Still whole: 0 of the 9 HF. New bonds among the surface's own atoms: 2 Y–O.", "r²SCAN+rVV10": -2.58, "RPBE": -1.86, "rev-vdW-DF2": -2.31, "HSE06": -2.26}, {"member": "Cl", "note": "Back bonds broken in the cell: 4. Added atoms that lie beneath a neighbour, other than H on N, O or a halogen: 0. Still whole: 0 of the 9 HCl. New bonds among the surface's own atoms: 7 Y–O.", "r²SCAN+rVV10": -2.65, "RPBE": -1.76, "rev-vdW-DF2": -2.35, "HSE06": -2.32}, {"member": "Br", "note": "Back bonds broken in the cell: 4. Added atoms that lie beneath a neighbour, other than H on N, O or a halogen: 0. Still whole: 0 of the 9 HBr. New bonds among the surface's own atoms: 7 Y–O.", "r²SCAN+rVV10": -2.71, "RPBE": -1.74, "rev-vdW-DF2": -2.38, "HSE06": -2.35}], "agreement": {"margin": 0.03, "all methods": {"on_each_member's_sign": {"agree": 3, "disagree": 0}, "on_each_pair's_order": {"agree": 0, "disagree": 2, "too_close_to_tell": 1}}, "RPBE against r²SCAN+rVV10": {"on_each_member's_sign": {"agree": 3, "disagree": 0}, "on_each_pair's_order": {"agree": 0, "disagree": 2, "too_close_to_tell": 1}, "mean_difference": 0.86, "mean_absolute_difference_as_percent_of_the_mean_size": 32.5, "mean_absolute_difference_in_changes_between_members_as_percent_of_their_mean_size": 192.3}, "rev-vdW-DF2 against r²SCAN+rVV10": {"on_each_member's_sign": {"agree": 3, "disagree": 0}, "on_each_pair's_order": {"agree": 2, "disagree": 0, "too_close_to_tell": 1}, "mean_difference": 0.3, "mean_absolute_difference_as_percent_of_the_mean_size": 11.3, "mean_absolute_difference_in_changes_between_members_as_percent_of_their_mean_size": 46.2}, "HSE06 against r²SCAN+rVV10": {"on_each_member's_sign": {"agree": 3, "disagree": 0}, "on_each_pair's_order": {"agree": 2, "disagree": 0, "too_close_to_tell": 1}, "mean_difference": 0.337, "mean_absolute_difference_as_percent_of_the_mean_size": 12.7, "mean_absolute_difference_in_changes_between_members_as_percent_of_their_mean_size": 30.8}}}, {"quantity": "the rise of the vacuum level over the slab's inside, in eV", "methods_and_checks": ["r²SCAN+rVV10, on the lowest structures that a search on learned potentials and DFT's relaxations found. A mean or a change counts from the starting surface. RPBE, rev-vdW-DF2 and HSE06 are single points on the r²SCAN+rVV10 structures and lattice, and of those only rev-vdW-DF2 has dispersion. The cell keeps the untreated lattice, so a modified layer can be strained. Energies have no zero-point, thermal or spin–orbit terms, and none is a barrier. These values haven't been checked against measurements. A rebuilt layer's shift of levels depends on the structure that its search ended in, which all the methods share. In 76 such layers a second search moved it by a mean 22% (0.24 eV) in r²SCAN+rVV10, and by up to 2 eV, with a change of sign. It moved 78 plain overlayers' shifts by a mean 4%, and seven of those by 0.05 to 0.5 eV."], "members": [{"member": "F", "r²SCAN+rVV10": -1.37, "RPBE": -1.25, "rev-vdW-DF2": -1.35, "HSE06": -1.4}, {"member": "Cl", "r²SCAN+rVV10": 0.77, "RPBE": 0.83, "rev-vdW-DF2": 0.69, "HSE06": 0.79}, {"member": "Br", "r²SCAN+rVV10": 1.03, "RPBE": 1.05, "rev-vdW-DF2": 0.9, "HSE06": 1.04}], "agreement": {"margin": 0.03, "all methods": {"on_each_member's_sign": {"agree": 3, "disagree": 0}, "on_each_pair's_order": {"agree": 3, "disagree": 0}}, "RPBE against r²SCAN+rVV10": {"on_each_member's_sign": {"agree": 3, "disagree": 0}, "on_each_pair's_order": {"agree": 3, "disagree": 0}, "mean_difference": 0.0667, "mean_absolute_difference_as_percent_of_the_mean_size": 6.3, "mean_absolute_difference_in_changes_between_members_as_percent_of_their_mean_size": 4.2}, "rev-vdW-DF2 against r²SCAN+rVV10": {"on_each_member's_sign": {"agree": 3, "disagree": 0}, "on_each_pair's_order": {"agree": 3, "disagree": 0}, "mean_difference": -0.0633, "mean_absolute_difference_as_percent_of_the_mean_size": 7.3, "mean_absolute_difference_in_changes_between_members_as_percent_of_their_mean_size": 6.2}, "HSE06 against r²SCAN+rVV10": {"on_each_member's_sign": {"agree": 3, "disagree": 0}, "on_each_pair's_order": {"agree": 3, "disagree": 0}, "mean_difference": 0.0, "mean_absolute_difference_as_percent_of_the_mean_size": 1.9, "mean_absolute_difference_in_changes_between_members_as_percent_of_their_mean_size": 2.1}}}, {"quantity": "the energy to take off YX₃(g), in eV", "methods_and_checks": ["r²SCAN+rVV10. Each value is one local removal from the lowest structure that a search found, with ligands from within 5 Å. What stays behind was only relaxed, so a value is an upper bound, and can jump by several eV between members with the atom that was within reach and how well its hole heals. All the methods share those structures, so their agreement doesn't make such a jump a trend in etching. None has been checked against a measurement. RPBE, rev-vdW-DF2 and HSE06 are single points on the r²SCAN+rVV10 structures and lattice, and of those only rev-vdW-DF2 has dispersion. The cell keeps the untreated lattice, so a modified layer can be strained. Energies have no zero-point, thermal or spin–orbit terms, and none is a barrier."], "members": [{"member": "F", "note": "Bonds cut: 5 Y–O and 9 Y–F. It had 1 of its 3 ligands, and took 2 from other atoms.", "r²SCAN+rVV10": 7.4, "RPBE": 4.5, "rev-vdW-DF2": 6.52, "HSE06": 5.99}, {"member": "Cl", "note": "Bonds cut: 4 Y–O and 5 Y–Cl. It had 2 of its 3 ligands, and took 1 from other atoms.", "r²SCAN+rVV10": 6.95, "RPBE": 4.0, "rev-vdW-DF2": 6.31, "HSE06": 5.56}, {"member": "Br", "note": "Bonds cut: 4 Y–O and 5 Y–Br. It had 2 of its 3 ligands, and took 1 from other atoms.", "r²SCAN+rVV10": 6.82, "RPBE": 3.69, "rev-vdW-DF2": 6.17, "HSE06": 5.34}], "agreement": {"margin": 0.03, "all methods": {"on_each_member's_sign": {"agree": 3, "disagree": 0}, "on_each_pair's_order": {"agree": 3, "disagree": 0}}, "RPBE against r²SCAN+rVV10": {"on_each_member's_sign": {"agree": 3, "disagree": 0}, "on_each_pair's_order": {"agree": 3, "disagree": 0}, "mean_difference": -2.99, "mean_absolute_difference_as_percent_of_the_mean_size": 42.4, "mean_absolute_difference_in_changes_between_members_as_percent_of_their_mean_size": 39.7}, "rev-vdW-DF2 against r²SCAN+rVV10": {"on_each_member's_sign": {"agree": 3, "disagree": 0}, "on_each_pair's_order": {"agree": 3, "disagree": 0}, "mean_difference": -0.723, "mean_absolute_difference_as_percent_of_the_mean_size": 10.3, "mean_absolute_difference_in_changes_between_members_as_percent_of_their_mean_size": 41.4}, "HSE06 against r²SCAN+rVV10": {"on_each_member's_sign": {"agree": 3, "disagree": 0}, "on_each_pair's_order": {"agree": 3, "disagree": 0}, "mean_difference": -1.43, "mean_absolute_difference_as_percent_of_the_mean_size": 20.2, "mean_absolute_difference_in_changes_between_members_as_percent_of_their_mean_size": 15.5}}}, {"quantity": "the energy to take off H₂O(g), in eV", "methods_and_checks": ["r²SCAN+rVV10. Each value is one local removal from the lowest structure that a search found, with ligands from within 5 Å. What stays behind was only relaxed, so a value is an upper bound, and can jump by several eV between members with the atom that was within reach and how well its hole heals. All the methods share those structures, so their agreement doesn't make such a jump a trend in etching. None has been checked against a measurement. RPBE, rev-vdW-DF2 and HSE06 are single points on the r²SCAN+rVV10 structures and lattice, and of those only rev-vdW-DF2 has dispersion. The cell keeps the untreated lattice, so a modified layer can be strained. Energies have no zero-point, thermal or spin–orbit terms, and none is a barrier."], "members": [{"member": "F", "note": "Bonds cut: 4 Y–O and 2 O–H. It had none of its 2 ligands, and took 2 from other atoms.", "r²SCAN+rVV10": 1.87, "RPBE": 1.14, "rev-vdW-DF2": 1.65, "HSE06": 1.53}, {"member": "Cl", "note": "Bonds cut: 3 Y–O and 1 O–H. It had 1 of its 2 ligands, and took 1 from other atoms.", "r²SCAN+rVV10": 1.42, "RPBE": 0.85, "rev-vdW-DF2": 1.27, "HSE06": 1.23}, {"member": "Br", "note": "Bonds cut: 3 Y–O and 1 O–H. It had 1 of its 2 ligands, and took 1 from other atoms.", "r²SCAN+rVV10": 1.54, "RPBE": 1.02, "rev-vdW-DF2": 1.41, "HSE06": 1.35}], "agreement": {"margin": 0.03, "all methods": {"on_each_member's_sign": {"agree": 3, "disagree": 0}, "on_each_pair's_order": {"agree": 3, "disagree": 0}}, "RPBE against r²SCAN+rVV10": {"on_each_member's_sign": {"agree": 3, "disagree": 0}, "on_each_pair's_order": {"agree": 3, "disagree": 0}, "mean_difference": -0.607, "mean_absolute_difference_as_percent_of_the_mean_size": 37.7, "mean_absolute_difference_in_changes_between_members_as_percent_of_their_mean_size": 46.7}, "rev-vdW-DF2 against r²SCAN+rVV10": {"on_each_member's_sign": {"agree": 3, "disagree": 0}, "on_each_pair's_order": {"agree": 3, "disagree": 0}, "mean_difference": -0.167, "mean_absolute_difference_as_percent_of_the_mean_size": 10.4, "mean_absolute_difference_in_changes_between_members_as_percent_of_their_mean_size": 20.0}, "HSE06 against r²SCAN+rVV10": {"on_each_member's_sign": {"agree": 3, "disagree": 0}, "on_each_pair's_order": {"agree": 3, "disagree": 0}, "mean_difference": -0.24, "mean_absolute_difference_as_percent_of_the_mean_size": 14.9, "mean_absolute_difference_in_changes_between_members_as_percent_of_their_mean_size": 33.3}}}]}